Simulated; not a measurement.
{"formula": "RaCoIO6", "space_group": "P312", "property": "orbital make-up of the electronic states", "method": {"name": "r²SCAN, with Löwdin's projections of the states", "program": "our DFT code", "known_error": "In our tests on 61 crystals, our DFT code and VASP agreed within 0.05 eV on a centre and 1 point on a share nine times in ten, but another choice of orbitals often changes a share by 10 to 60% of itself, and typically moves a centre by 0.1 eV, or by 0.3 for an early metal's d and 0.7 for a metal's p."}, "notes": ["Our DFT code projects the states on free atoms' orbitals, made orthogonal by Löwdin's method, and our own script averages over energy, so counts and shares are approximate.", "A shell's centre is the mean energy of the middle 80% of its filled states, over all its element's atoms, and its marks are the means around their 10% and 90% points. Its count includes its share of the bonds, so a formally empty shell has one too.", "What a shell has below the lowest energy that is counted, as in the 2s bands of N, O and F, is left out, so its count can be short.", "Energies are from the valence-band top, and states are counted down to −12 eV. A shell may have gaps between its marks, so its centre is a mean and needn't be a level. Weight in a distant band can pull a mark far out, and the centre too.", "The shares of the highest filled and the lowest empty state are means over any states that are degenerate with them. Those within 0.3 eV can differ, since a flatter band nearby can outweigh that state.", "The rest of the states lies in shells that aren't named, such as most elements' outer s, or in no orbital, as between the atoms. Most metals' empty p shells aren't projected on, so their neighbours' counts and shares take in part of that weight.", "The empty d shell of Ra is projected on for the shares, and not for the counts.", "The d shell of Ra is wide enough to take in part of the neighbours' states, so its weight in the filled states can be too high.", "These states are calculated without spin–orbit coupling, which would split I 5p.", "The remaining notes are on the crystal's structure and ground state.", "Nearly all the compounds of Ra from which the hull is built are copies of like elements' compounds, so a missing competing phase is likelier than usual.", "The gap in r²SCAN is typically 20 to 30% too narrow, by our tests."], "values": {"filled_shells": {"Co 3d": {"electrons_per_atom": 7.2, "centre_eV": -1.46, "lower_mark_eV": -4.6, "upper_mark_eV": -0.1}, "I 5p": {"electrons_per_atom": 1.5, "centre_eV": -7.04, "lower_mark_eV": -7.5, "upper_mark_eV": -5.1}, "O 2p": {"electrons_per_atom": 5.0, "centre_eV": -3.51, "lower_mark_eV": -6.9, "upper_mark_eV": -1.6}}, "shares_within_0.3_eV_of_the_valence_band_top_percent": {"Co 3d": 70, "O 2p": 28, "I 5p": 1, "Ra 6d": 1, "the rest": 2}, "shares_within_0.3_eV_of_the_conduction_band_bottom_percent": {"Co 3d": 61, "O 2p": 25, "I 5p": 3, "Ra 6d": 2, "the rest": 9}, "shares_of_the_highest_filled_state_percent": {"Co 3d": 58, "O 2p": 40, "the rest": 2}, "shares_of_the_lowest_empty_state_percent": {"Co 3d": 61, "O 2p": 23, "Ra 6d": 3, "I 5p": 3, "the rest": 11}}, "structure": {"cell": {"a": 5.054, "c": 6.049}, "sites": [["Ra", "1a", 0, 0, 0], ["Co", "1d", "1/3", "2/3", 0.5], ["I", "1f", "2/3", "1/3", 0.5], ["O", "6l", 0.3817, 0.002, 0.6765]], "relaxed_in": "r²SCAN", "starting_structure": "a guess, made by putting other elements into another crystal's structure, with its cell estimated from like compounds, by learned potentials and a fit to DFT's volumes"}, "ground_state": {"method": "r²SCAN", "program": "our DFT code", "energy_above_hull_meV_per_atom": 0, "magnetic_order": "none"}, "run_times": {"this_property": ["Our DFT code, r²SCAN single point with density of states, 2 runs (9 atoms, 144 k-points, 1,521-point k-mesh for the density of states): 20 to 33 s each on 16 vCPUs (Intel Xeon).", "Of these, the runs added for the analysis of the shells (methods run: r²SCAN) used 5.3 vCPU-minutes.", "Of these, the runs added for the analysis of the band edges (methods run: r²SCAN) used 8.8 vCPU-minutes.", "A calculation may also rest on runs that weren't added for it."]}}